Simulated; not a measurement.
{"formula": "CrSbTe3", "space_group": "Pnma", "property": "magnetic ground state among collinear orders", "method": {"name": "r²SCAN+rVV10", "program": "dft", "known_error": "On insulators without a U in our tests, it told rightly whether a magnet has a net moment or is an antiferromagnet in 124 of 135, missed measured ordered moments by 0.4 μB on average, and gave an order to 9 of 22 that really have none. Its competing phases and elements may have used any of our builds. Put on one zero, their energies agreed within 0.13 meV per atom in nine of ten, but about one magnetic run in fifty ended in another state."}, "notes": ["The moments are spins alone, and a site's is that within a sphere whose radius is about 0.4 of its atom's shortest bond.", "A label such as Te1 counts that element's sites, in the structure's order.", "The values with spin–orbit coupling rest on a further run, with no atom moved and the spins started along c. All the others leave it out.", "Without a U, the gap in r²SCAN+rVV10 of a compound with moments on an open d shell can be several times too narrow.", "With spin–orbit coupling a gap in r²SCAN+rVV10 is usually too narrow, so it needn't be nearer the real one than the gap without."], "caution": "Some of these results are doubtful; see the notes after them.", "structure": {"cell": {"a": 9.963, "b": 4.102, "c": 14.308}, "sites": [["Cr", "4c", 0.1605, 0.25, 0.0421], ["Sb", "4c", 0.0273, 0.25, 0.6553], ["Te", "4c", 0.1713, 0.25, 0.4787], ["Te", "4c", 0.2877, 0.25, 0.2125], ["Te", "4c", 0.4954, 0.25, 0.6083]], "relaxed_in": "r²SCAN+rVV10", "starting_structure": "a guess, made by putting other elements into another crystal's structure, and relaxing or resizing it with learned potentials"}, "values": {"magnetic_order": "antiferromagnetic", "kind_of_order_is_decided_in_this_method": true, "net_moment_μB_per_formula_unit": 0.0, "site_moments_μB": {"Cr": [3.16, -3.16], "Sb": [0.03, -0.03], "Te1": [0.08, -0.08], "Te2": [0.05, -0.05], "Te3": [0.16, -0.16]}, "with_spin_orbit": {"sizes_of_spin_moments_μB": {"Cr": 3.17, "Te": {"from": 0.04, "to": 0.16}}}, "without_it_on_the_same_k_points": {"sizes_of_spin_moments_μB": {"Cr": 3.17, "Te": {"from": 0.04, "to": 0.16}}}, "list_of_orders": [{"order": "the ground state's order (spins opposed in none of the Cr–Cr pairs at 3.99 Å, all at 7.19 Å and half at 7.65 Å)", "energy_meV_per_magnetic_atom": -3.9}, {"order": "spins opposed in none of the Cr–Cr pairs at 3.99 Å, none at 7.19 Å and all at 7.65 Å", "energy_meV_per_magnetic_atom": -0.2}, {"order": "parallel spins", "energy_meV_per_magnetic_atom": 0}, {"order": "spins opposed in none of the Cr–Cr pairs at 3.99 Å, none at 7.19 Å and half at 7.65 Å", "energy_meV_per_magnetic_atom": 0.2}, {"order": "spins opposed in all of the Cr–Cr pairs at 3.99 Å, all at 7.19 Å and none at 7.65 Å", "energy_meV_per_magnetic_atom": 40}]}, "ground_state": {"method": "r²SCAN+rVV10", "program": "dft", "energy_above_hull_meV_per_atom": 2}, "notes_on_the_results": {"notes": ["By their coarse meshes of k-points, the list's energies can be several meV off.", "Spins are parallel out to 7.04 Å, and opposed in all of the Cr–Cr pairs at 7.17 Å and in half at 7.65 Å.", "This is the lowest state found from ten collinear starts. The list's distances and energies, per Cr, are from rougher runs with fewer k-points, on the structure relaxed from parallel spins. With the two compared states relaxed and with the full k-points, this state lies 3.0 meV per Cr below parallel spins. The list leaves out further states, from +25 up.", "The ground state's band edges weren't searched for again with spin–orbit coupling, so its gap with that may be too wide."]}}